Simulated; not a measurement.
{"property": "nucleation of a metal on a surface: a small cluster, flat against heaped", "metal": "Ru", "atoms": 4, "substrate": "bare ZrN(100)", "series": ["Ru clusters on bare ZrN(100), by the number of atoms", "Clusters of 4 atoms on bare ZrN(100), by the metal", "Clusters of 4 Ru atoms, by the substrate"], "slab": "The slab was cut from the bulk crystal, with 4 atomic layers. The lowest 2 are held at the bulk's places. Its cell has 104 atoms. ", "method": "Plane-wave PAW DFT, with a dipole correction, a 3×3 k-mesh and 0.15 eV of Gaussian smearing, from which the energies are extrapolated to none. r²SCAN+rVV10 (cutoff 510 eV) chose the structures. RPBE (510 eV) and PBEsol (510 eV) relaxed those again wherever they give a value, with no wider search. All are on r²SCAN+rVV10's lattice. In the DFT code each final energy had a search for lower electronic states with collinear spins, which doesn't try every magnetic order. There is no spin–orbit, zero-point or thermal term, and no vibrations were calculated. The free atom is in each method's lowest state, which needn't be the real atom's.", "search": "The learned potentials PET-MAD-S v1.6.0 and PET-OMat-S v1.0.0 (with D3) and a third one relaxed 450 random, grown and altered starts, and any that split or came within 4.3 Å of its periodic image was dropped. r²SCAN+rVV10 at 450 eV on a 2×2 k-mesh shifted off Γ began to relax 16 of their low structures, and went on with 4, of which 2 had the full settings. A potential also chose some of the relaxations' steps, but every structure here ends on DFT's own forces (at most 0.06 eV/Å, or 0.08 in the other relaxed methods).", "definitions": "A cluster is heaped if an atom sits on top of others, or stands over 1.2 Å above one and clearly further from the slab, so an upright one counts. Any other is called flat, and can be tilted, puckered or even three-dimensional. Either may be a saddle. One under which a bond of the slab has parted counts apart, as reacted. Reactions, alloying and defects weren't searched for. But for their difference, the energies are of the lower of flat and heaped, and a positive binding is a gain.", "known_errors": "This method missed our own marks against measurements. In r²SCAN+rVV10, dimers' binding on metals had a median error of 47% (0.09 eV; always guessing the measured median gives 34%), too strong in 6 of 14, with the right sign in 10 of 11 changes over 0.1 eV. Lone atoms' binding, nearly all on metals, had a median error of 26% (0.53 eV; always guessing the measured median gives 15%), too strong in 21 of 26, with the right sign in 48 of 62 changes over 0.1 eV. Whether the flat cluster of six is the lower gave the observed wetting in 50 of 59 pairs, and wrongly said 'wets' in 9 and 'does not wet' in 0, while guessing that metals alone are wetted gets 50. No nitride, silica or passivated face was among these. A search of twice the effort from another seed, on 25 random pairs of this sort, ended over 0.1 eV lower for 8 of 129 structures and as much higher for 1 (by at most 1.2 eV, or 11% of that one's binding against free atoms). It found 6 forms that the first hadn't, and missed 3. With a denser mesh (and a metal one layer thicker) or a wider sheet, the binding per atom of 12 clusters of four against free atoms moved by at most 0.09 eV (2%). Heaped less flat moved by at most 0.11 eV (10% of its mean size), but for one case whose new search missed the lowest heap, by 2.0 eV.", "doubts": ["Some of these results are doubtful; see the notes after them."], "energies_eV": {"heaped less flat, for the whole cluster (positive if flat is lower)": {"r²SCAN+rVV10": 0.08, "RPBE": -0.03, "PBEsol": 0.01}, "binding per atom, against lone adatoms": {"r²SCAN+rVV10": 0.49, "RPBE": 0.43, "PBEsol": 0.54}, "binding of the last atom, against a lone adatom": {"r²SCAN+rVV10": 0.55, "RPBE": 0.49, "PBEsol": 0.52}, "energy per atom over the bulk metal": {"r²SCAN+rVV10": 1.65, "RPBE": 1.57, "PBEsol": 1.86}, "binding per atom, against free atoms": {"r²SCAN+rVV10": 5.02, "RPBE": 4.41, "PBEsol": 5.9}, "binding against two clusters, of 2 and 2 atoms": {"r²SCAN+rVV10": 0.66, "RPBE": 0.67, "PBEsol": 0.72}}, "agreement_on_the_sign": {"heaped less flat, for the whole cluster (positive if flat is lower)": "too close to tell, as a value is within 0.05 eV of zero", "binding per atom, against lone adatoms": "all 3 methods agree"}, "structures_in_r²SCAN+rVV10": {"surface_cell_ang": [[11.67, 0.0], [0.0, 11.67]], "flat": {"shape": "a line", "raised_atoms": 0, "distances_between_neighbours_ang": [2.88, 2.88, 2.9], "each_atom's_nearest_in_the_slab_ang": ["N 1.98", "N 1.94", "N 1.94", "N 1.98"], "heights_over_the_clean_slab's_highest_atom_but_H_ang": [1.69, 1.7, 1.7, 1.69], "largest_move_of_a_slab_atom_but_H_ang": 0.24, "bader_charge_e": -2.31, "atoms'_Hirshfeld_moments_muB": [0.0, 0.0, 0.0, 0.0], "moment_of_the_cell_muB": 0.0, "work_function_eV": 3.24, "binding_within_the_cluster_lifted_off_and_frozen_eV": 4.19, "binding_of_that_frozen_cluster_to_the_slab_eV": 15.9, "distance_to_its_periodic_image_ang": 6.6, "atoms_from_its_middle_ang": ["Ru 3.61 -2.40 0.00", "Ru 1.21 -0.80 0.00", "Ru -1.21 0.80 0.00", "Ru -3.61 2.40 0.00"], "nearest_slab_atoms_ang": ["N 1.32 -0.88 -1.94", "N -1.33 0.88 -1.94", "N 4.05 -2.71 -1.90", "N -4.06 2.71 -1.90", "Zr -3.59 0.43 -1.66", "Zr 3.59 -0.43 -1.66", "Zr -1.78 3.15 -1.66", "Zr 1.77 -3.15 -1.66", "Zr -0.92 -1.38 -1.65", "Zr 0.92 1.38 -1.65", "Zr 6.27 -2.27 -1.74", "Zr -6.27 2.27 -1.75", "Zr 4.48 -4.94 -1.75", "Zr -4.48 4.94 -1.75"]}, "heaped": {"shape": "three-dimensional", "raised_atoms": 1, "distances_between_neighbours_ang": [2.43, 2.44, 2.5, 2.72, 2.72], "each_atom's_nearest_in_the_slab_ang": ["N 2.00", "N 1.99", "Zr 3.18", "N 1.99"], "heights_over_the_clean_slab's_highest_atom_but_H_ang": [1.76, 1.73, 3.15, 1.73], "largest_move_of_a_slab_atom_but_H_ang": 0.23, "bader_charge_e": -1.72, "atoms'_Hirshfeld_moments_muB": [0.8, 0.5, 1.7, 0.5], "moment_of_the_cell_muB": 3.0, "work_function_eV": 3.59, "binding_within_the_cluster_lifted_off_and_frozen_eV": 9.1, "binding_of_that_frozen_cluster_to_the_slab_eV": 10.91, "distance_to_its_periodic_image_ang": 7.9, "atoms_from_its_middle_ang": ["Ru -0.29 1.43 -0.33", "Ru -1.84 -0.80 -0.36", "Ru 0.12 -0.61 1.06", "Ru 2.01 -0.02 -0.36"], "nearest_slab_atoms_ang": ["N -2.19 -0.94 -2.32", "N 2.38 -0.02 -2.31", "N -0.36 1.80 -2.30", "Zr 0.11 -0.55 -2.12", "Zr 1.91 2.25 -2.06", "Zr -2.62 1.34 -2.06", "Zr -1.70 -3.17 -2.08", "Zr 2.79 -2.26 -2.08", "Zr -4.39 -1.38 -2.13", "Zr 4.58 0.43 -2.12", "Zr -0.81 4.02 -2.12"]}}, "lone_adatom": {"binding_against_the_free_atom_eV": {"r²SCAN+rVV10": 4.54, "RPBE": 3.98, "PBEsol": 5.37}, "in_r²SCAN+rVV10": {"each_atom's_nearest_in_the_slab_ang": ["N 1.93"], "heights_over_the_clean_slab's_highest_atom_but_H_ang": [1.65], "largest_move_of_a_slab_atom_but_H_ang": 0.29, "bader_charge_e": -0.79, "atoms'_Hirshfeld_moments_muB": [0.0], "moment_of_the_cell_muB": 0.0, "work_function_eV": 2.52}}, "free_atom's_unpaired_electrons": {"r²SCAN+rVV10": 4.0, "RPBE": 4.0, "PBEsol": 4.0}, "bulk_metal_cohesive_energy_eV": {"r²SCAN+rVV10": 6.67, "RPBE": 5.98, "PBEsol": 7.77}, "clean_slab_in_r²SCAN+rVV10": {"work_function_eV": 2.29}, "other_runs": "Those of the lone adatom, the clean slab and the other references are in this pair's record of two atoms, and each smaller cluster's in its own.", "notes_on_the_results": {"doubts": ["The program questioned the state or energy of the heaped cluster of 3 in r²SCAN+rVV10 (density_in_vacuum) and the heaped cluster of 3 in RPBE (density_in_vacuum)."]}, "run_times": ["relaxations with a learned potential, and not DFT, 5 runs (108 atoms): 1 to 17 s each on one shared H100.", "search for a cluster's structures on the learned potential PET-MAD-S v1.6.0 (108 atoms): 565 s on 8 vCPUs (Intel Xeon).", "search for a cluster's structures on the learned potential PET-OMat-S v1.0.0 (108 atoms): 526 s on 8 vCPUs (AMD EPYC).", "r²SCAN+rVV10 points of a first look at a cluster, in the DFT code, 6 runs (108 atoms): 124 to 318 s each on 16 vCPUs (AMD EPYC, Intel Xeon).", "r²SCAN+rVV10 points of a first look at a cluster (first steps chosen on PET-OMat-S v1.0.0, corrected to them), in the DFT code, 5 runs (108 atoms): 216 to 248 s each on 16 vCPUs (AMD EPYC, Intel Xeon).", "r²SCAN+rVV10 points of a first look at a cluster (first steps chosen on PET-MAD-S v1.6.0, corrected to them), in the DFT code, 5 runs (108 atoms): 156 to 351 s each on 16 vCPUs (AMD EPYC, Intel Xeon).", "r²SCAN+rVV10 points that relax a cluster (first steps chosen on PET-OMat-S v1.0.0, corrected to them), in the DFT code (108 atoms): 165 s on 16 vCPUs (Intel Xeon).", "r²SCAN+rVV10 points that relax a cluster, with the search for lower states (first steps chosen on PET-OMat-S v1.0.0, corrected to them), in the DFT code, 2 runs (108 atoms): 1,499 to 2,616 s each on 32 vCPUs (AMD EPYC).", "RPBE points that relax a cluster, with the search for lower states (first steps chosen on PET-OMat-S v1.0.0, corrected to them), in the DFT code, 2 runs (108 atoms): 380 to 611 s each on 32 vCPUs (AMD EPYC).", "PBEsol points that relax a cluster, with the search for lower states (first steps chosen on PET-OMat-S v1.0.0, corrected to them), in the DFT code, 2 runs (108 atoms): 442 to 505 s each on 32 vCPUs (AMD EPYC, Intel Xeon).", "r²SCAN+rVV10 single points of a cluster lifted off its slab, with the search for lower states, in the DFT code, 2 runs (4 atoms): 332 to 1,361 s each on 8 vCPUs (AMD EPYC, Intel Xeon)."]}